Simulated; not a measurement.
{"formula": "Sr2(Se2O5)(SeO3)", "space_group": "P-1", "property": "elastic stiffness", "method": {"name": "r²SCAN, from the stresses under strains of about 1% with the atoms relaxed, at 0 K", "program": "dft", "known_error": "In our tests of r²SCAN on semiconductors and insulators without moments, the bulk modulus was typically 6% from the measured one (167 crystals), and the shear modulus 4%, mostly too high (57)."}, "notes": ["The constants are the independent ones, in Voigt's notation, with x along a and y in the plane of a and b.", "The first three moduli are a polycrystal's, as Hill's means of Reuss's and Voigt's bounds, and they give the sound speeds and the Debye temperature. The hydrostatic bulk modulus is a single crystal's, in the limit of zero pressure. The minimum conductivity is Cahill's estimate of what vibrations alone would carry in the same solid fully disordered, at high temperature, and isn't the crystal's.", "An elastically stable crystal can still have unstable vibrations.", "The remaining notes are on the crystal's structure and ground state.", "The gap in r²SCAN is typically 20 to 30% too narrow, by our tests."], "caution": "Some of these results are doubtful; see the notes after them.", "structure": {"cell": {"a": 5.728, "b": 8.623, "c": 9.164, "alpha": 93.7, "beta": 96.01, "gamma": 99.6}, "sites": [["Sr", "2i", 0.198, 0.329, 0.0341], ["Sr", "2i", 0.26, 0.5448, 0.6506], ["Se", "2i", 0.2006, 0.1726, 0.4141], ["Se", "2i", 0.2916, 0.9415, 0.8188], ["Se", "2i", 0.3341, 0.6853, 0.2425], ["O", "2i", 0.0251, 0.9737, 0.694], ["O", "2i", 0.043, 0.3055, 0.4743], ["O", "2i", 0.0595, 0.5757, 0.1817], ["O", "2i", 0.2004, 0.7576, 0.8633], ["O", "2i", 0.2598, 0.0606, 0.9601], ["O", "2i", 0.3463, 0.259, 0.2833], ["O", "2i", 0.41, 0.6264, 0.4103], ["O", "2i", 0.4939, 0.417, 0.8565]], "relaxed_in": "r²SCAN", "starting_structure": "a guess, made by putting other elements into another crystal's structure, and relaxing or resizing it with learned potentials"}, "values": {"bulk_modulus_GPa": 31.1, "shear_modulus_GPa": 15.5, "young_modulus_GPa": 40.0, "poisson_ratio": 0.29, "elastically_stable": true, "elastic_constants_GPa": {"C11": 68.1, "C12": 17.4, "C13": 29.2, "C22": 37.0, "C23": 19.0, "C33": 70.0, "C44": 13.9, "C55": 29.0, "C66": 12.2, "C14": -1.1, "C15": -7.3, "C16": 1.0, "C24": 3.3, "C25": -4.3, "C26": 1.2, "C34": 2.2, "C35": -2.3, "C36": 2.2, "C45": 1.7, "C46": -7.1, "C56": -2.9}, "density_g_per_cm3": 4.06, "hydrostatic_bulk_modulus_GPa": 28.2, "bulk_modulus_bounds_GPa": [28.2, 34.0], "shear_modulus_bounds_GPa": [12.8, 18.3], "universal_anisotropy_index": 2.4, "bulk_over_shear_modulus": 2.0, "young_moduli_along_x_y_z_GPa": [51.3, 28.8, 52.5], "linear_compressibilities_along_x_y_z_per_TPa": [6.81, 22.6, 6.12], "longitudinal_sound_speed_km_per_s": 3.58, "transverse_sound_speed_km_per_s": 1.96, "mean_sound_speed_km_per_s": 2.18, "debye_temperature_K": 253, "minimum_lattice_thermal_conductivity_W_per_m_K": 0.63}, "ground_state": {"method": "r²SCAN", "program": "dft", "energy_above_hull_meV_per_atom": 3, "magnetic_order": "none"}, "notes_on_the_results": {"notes": ["The crystal is so anisotropic that its polycrystal's shear modulus, and what follows from that, is only a rough guide."]}, "run_times": {"this_property": ["r²SCAN relaxation in a fixed cell for the elastic constants, 13 runs (26 atoms, 45 k-points): from 28 s (4 steps) to 55 s (8 steps) on 16 vCPUs (AMD EPYC), summing to 9.1 min."]}}